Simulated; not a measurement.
{"series": "Single impacts of Xe on bare monoclinic HfO₂(-111), along the normal, aimed at point 1 of an evenly scattered sequence", "what_changes": "the impact's energy", "about": "These values are gathered from the members' own records, and the series may have further members that aren't given here. A pair of members is compared in the methods that have both. The methods disagree on it if two put it in opposite orders, each by more than any stated margin, and it's otherwise too close to tell if one is within that margin. Signs are counted likewise. A percentage is null where the mean size is within the margin. Agreement between methods doesn't show that they're right.", "quantities": [{"quantity": "the share of its energy that the projectile takes away, in %", "methods_and_checks": ["Each value is from one trajectory of a neutral atom into a slab at rest, by Born–Oppenheimer dynamics in VASP in the functional that is named. It hasn't been checked against measurements. The periodic cells are small, which can change what leaves and the damage. Such cells were tested against much larger ones with Ar, on a learned potential. Where either cell lost an atom off its top, both lost as many in about 70%. The counts of broken bonds differed by 28% of their mean. Bonds are judged by distance."], "members": [{"member": "25 eV", "note": "In r²SCAN: The Xe is reflected, and keeps 3.97 eV (15.9% of its energy). Nothing else leaves within 422 fs. No bond is left broken or new.", "r²SCAN": 15.9}, {"member": "50 eV", "note": "In r²SCAN: The Xe is reflected, and keeps 3.23 eV (6.5% of its energy). Nothing else leaves within 573 fs. Once relaxed, atoms of the slab that have moved by over 1 Å: 1 Hf and 3 O (the deepest began 5.6 Å beneath the host's top), of which 1 took a like atom's place. The furthest move is 3.87 Å. Bonds between its remaining atoms that are broken: 9 Hf–O. New ones: 11 Hf–O (1.96 to 2.38 Å).", "r²SCAN": 6.5}]}, {"quantity": "the projectile's greatest depth beneath the host's highest atom, in Å", "methods_and_checks": ["Each value is from one trajectory of a neutral atom into a slab at rest, by Born–Oppenheimer dynamics in VASP in the functional that is named. It hasn't been checked against measurements."], "members": [{"member": "25 eV", "r²SCAN": 0.56}, {"member": "50 eV", "r²SCAN": 2.11}]}, {"quantity": "the greatest kinetic energy of any of the slab's atoms, in eV", "methods_and_checks": ["Each value is from one trajectory of a neutral atom into a slab at rest, by Born–Oppenheimer dynamics in VASP in the functional that is named. It hasn't been checked against measurements."], "members": [{"member": "25 eV", "r²SCAN": 5.56}, {"member": "50 eV", "r²SCAN": 10.02}]}, {"quantity": "the potential energy at the step with the greatest force on the projectile, in eV", "methods_and_checks": ["Single points in VASP on structures from one r²SCAN trajectory for each member, counted from the slab at rest and the projectile far away. All the methods share those structures, and what an impact leaves is partly chance, so their agreement doesn't make a jump between members a trend. No such energy has been checked against a measurement."], "members": [{"member": "25 eV", "r²SCAN": 12.21, "r²SCAN+rVV10": 11.84, "PBEsol": 11.14, "RPBE": 13.04}, {"member": "50 eV", "r²SCAN": 19.58, "r²SCAN+rVV10": 19.19, "PBEsol": 18.16, "RPBE": 20.42}], "agreement": {"margin": 0.2, "all methods": {"on_each_member's_sign": {"agree": 2, "disagree": 0}, "on_each_pair's_order": {"agree": 1, "disagree": 0}}, "r²SCAN+rVV10 against r²SCAN": {"on_each_member's_sign": {"agree": 2, "disagree": 0}, "on_each_pair's_order": {"agree": 1, "disagree": 0}, "mean_difference": -0.38, "mean_absolute_difference_as_percent_of_the_mean_size": 2.4, "mean_absolute_difference_in_changes_between_members_as_percent_of_their_mean_size": 0.3}, "PBEsol against r²SCAN": {"on_each_member's_sign": {"agree": 2, "disagree": 0}, "on_each_pair's_order": {"agree": 1, "disagree": 0}, "mean_difference": -1.24, "mean_absolute_difference_as_percent_of_the_mean_size": 7.8, "mean_absolute_difference_in_changes_between_members_as_percent_of_their_mean_size": 4.7}, "RPBE against r²SCAN": {"on_each_member's_sign": {"agree": 2, "disagree": 0}, "on_each_pair's_order": {"agree": 1, "disagree": 0}, "mean_difference": 0.835, "mean_absolute_difference_as_percent_of_the_mean_size": 5.3, "mean_absolute_difference_in_changes_between_members_as_percent_of_their_mean_size": 0.1}}}]}